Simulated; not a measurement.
{"material": "R-3m NaYS₂(10-14) on Pm-3m BaSnO₃(100)", "family": "junctions of semiconductors and insulators", "design": {"substrate": "BaSnO3", "film": "NaYS2", "fit": 1}, "method": "One abrupt interface between two stoichiometric slabs in vacuum, at 0 K, with the film strained to the substrate. Indices are on the axes of each space group's standard setting. Each crystal was relaxed beforehand in r²SCAN+rVV10 in VASP. The learned potential PET-MAD ranked its faces and endings, and with D3 chose the arrangement, and but for magnetic metals and some other magnets set the film's thinning and inner displacements and each slab's far face, which DFT holds as they are. r²SCAN+rVV10 in our DFT code (PAW, 480 eV, dipole correction) relaxed up to 6 Å on each side of the interface, and the same atoms of each slab alone, for up to three pairs of endings. The values are those of the pair with the highest work of separation less the cost of its two cuts, which is the potential's less what the bare slabs gain in DFT. Band edges are those of the unstrained bulk crystals in HSE06, plus any spin–orbit shift from r²SCAN in VASP, lined up by the atoms' potentials in each slab's middle, and followed to the interface along any field there.", "check_against_measurements": {"summary": "The valence offsets were compared with published measurements on 103 pairs, whatever face was measured, and the conduction offsets on 40, many of them derived from measured gaps. They were 0.91 and 0.93 eV off (root mean square). Half of the valence offsets were within 0.38 eV, but 19 missed by over 1 eV, and the worst by 3.9 eV. Sorted afterwards, those with a face that is said to be made neutral by a partly filled plane, or with a warning of a field, did no better than predicting no change, and those with a gap of over 6 eV were about 1.2 eV off. The work and the dipole are unchecked. About a fifth of the library was added after this comparison: most of its magnets, ordered alloys and semimetals, every crystal of over 24 atoms, and those with Pr, Nd or a noble gas.", "properties": {"valence offset": {"bar": "missed, with a mean error in a change of 0.92 eV, against a bar of 0.35 and 1.76 for predicting no change", "least_change_taken_as_resolved": "0.95 eV"}, "conduction offset": {"bar": "missed, with a mean error in a change of 0.70 eV, against a bar of 0.35 and 1.42 for predicting no change", "least_change_taken_as_resolved": "0.95 eV"}}}, "known_limit": "Our DFT code often warns that a k-mesh, which is shifted off Γ, lacks the crystal's symmetry. For 107 bulk crystals with that warning, the HSE06 gaps were within 0.1 eV of VASP's. Its effect on the slabs is untested.", "warnings": ["Nothing tests how far the two crystals would react in time, or whether this interface could be grown. Other faces, endings or oxygen contents can give very different values."], "substrate": {"formula": "BaSnO3", "space_group": "Pm-3m", "lattice_lengths_A": [4.123, 4.123, 4.123], "face": "(100)", "cells_in_the_ending": 1, "outer_planes_before_relaxing": "SnO₂, BaO at 2.1 Å", "on_the_relaxed_bare_face": "each element's outermost atom lies at a depth of 0.0 Å for O, 0.0 Å for Sn and 2.0 Å for Ba", "hse06_gap_eV": 2.58, "r2scan_rvv10_gap_without_spin_orbit_coupling_eV": 1.63, "spin_orbit_coupling_included": true, "bare_ionisation_energy_eV": 6.92, "bare_electron_affinity_eV": 4.33}, "film": {"formula": "NaYS2", "space_group": "R-3m", "lattice_lengths_A": [3.959, 3.959, 19.667], "face": "(10-14)", "cells_in_the_ending": 1, "outer_planes_before_relaxing": "NaYS₂, NaYS₂ at 2.9 Å", "on_the_relaxed_bare_face": "each element's outermost atom lies at a depth of 0.0 Å for S, 0.1 Å for Na and 0.2 Å for Y", "note": "The lattice lengths are the unstrained crystal's, and the bare levels the strained film's.", "hse06_gap_eV": 3.18, "r2scan_rvv10_gap_without_spin_orbit_coupling_eV": 2.63, "spin_orbit_coupling_included": true, "bare_ionisation_energy_eV": 5.8, "bare_electron_affinity_eV": 2.62}, "fit": "1 cell of NaYS₂(10-14) on 2 of BaSnO₃(100), with [1-210] along [010], in 34.0 Å² and 78 atoms; the film is strained by +4.2% and +3.2% in the plane and −1.5% along its normal", "values": {"valence_offset_eV": 1.64, "conduction_offset_eV": 2.24, "work_of_separation_J_per_m2": 2.04, "shortest_distance_across_A": 2.44, "interface_dipole_eV": 0.52, "alignment": "staggered (type II), with the lower conduction edge in BaSnO₃ and the higher valence edge in NaYS₂"}, "standard_errors": {}, "definitions": {"valence_offset_eV": "The film's valence edge less the substrate's.", "conduction_offset_eV": "The film's conduction edge less the substrate's.", "work_of_separation_J_per_m2": "The energy to part the interface into two relaxed slabs, with the film still strained.", "shortest_distance_across_A": "The shortest distance between an atom of the substrate and one of the film.", "interface_dipole_eV": "How far joining raises the film's levels against the substrate's, from where a common vacuum level puts them."}, "search": ["the learned potential PET-MAD, with D3's dispersion, relaxed 32 placings of 2 pairs of endings, and has a work of separation of 2.14 J/m² for this one", "BaSnO₃ ends, before relaxing and in one cell of its face, in SnO₂, BaO at 2.1 Å", "NaYS₂ ends, before relaxing and in one cell of its face, in NaYS₂, NaYS₂ at 2.9 Å"], "other_endings": ["in the same DFT with BaSnO₃ ending in BaO, SnO₂ at 2.1 Å, which ranks 0.92 J/m² behind: valence offset +1.47 eV, conduction offset +2.07 eV, dipole +2.35 eV and work of separation 1.13 J/m², with a bare ionisation energy of 4.93 eV for BaSnO₃ and Y–O nearest across (its joined cell's furthest atom, of Ba, moved 0.21 Å)"], "bonding": "shortest distance across 2.44 Å (S–Sn, the film's atom first); contacts within 1.17 times their covalent radii and 0.7 Å of both atoms' shortest: S–Sn 5.9 per nm² at 2.44–2.46 Å, Y–O 11.8 per nm² at 2.48–2.58 Å", "structure": {"cell_A": [[4.123, 0.0, 0.0], [0.0, 8.247, 0.0], [0.0, 0.0, 51.2]], "symbols": "Ba O Sn O O Ba O Sn O O Ba O Sn O O Ba O Sn O O Ba O Sn O O Ba O Sn O O Ba O Sn O O Ba O Sn O O Ba O Sn O O Ba O Sn O O S Na Y S S Na Y S S Na Y S S Na Y S S Na Y S S Na Y S S Na Y S", "substrate_atoms": 50, "positions_from_the_learned_potential_A": [[0.0, 8.25, 6.91], [2.06, 2.06, 6.79], [2.06, 2.06, 8.83], [0.0, 2.06, 8.85], [2.06, 8.24, 8.85], [4.12, 8.24, 10.93], [2.06, 2.06, 10.9], [2.06, 2.06, 12.96], [0.0, 2.06, 12.96], [2.06, 0.0, 12.96], [0.0, 0.0, 15.02], [2.06, 2.06, 15.02], [2.06, 2.06, 17.09], [0.0, 2.06, 17.09], [2.06, 0.0, 17.09], [0.0, 0.0, 19.15], [2.06, 2.06, 19.15], [2.06, 2.06, 21.2], [0.0, 2.08, 21.23], [2.06, 8.25, 21.21], [4.12, 8.24, 23.21], [2.06, 2.0, 23.28], [2.06, 2.11, 25.32], [0.0, 1.8, 25.41], [2.07, 0.02, 25.57], [0.0, 4.12, 6.91], [2.06, 6.18, 6.79], [2.06, 6.18, 8.83], [0.0, 6.18, 8.85], [2.06, 4.12, 8.85], [4.12, 4.12, 10.93], [2.06, 6.19, 10.9], [2.06, 6.18, 12.96], [0.0, 6.18, 12.96], [2.06, 4.12, 12.96], [0.0, 4.12, 15.02], [2.06, 6.18, 15.02], [2.06, 6.18, 17.09], [0.0, 6.18, 17.09], [2.06, 4.12, 17.09], [0.0, 4.12, 19.15], [2.06, 6.18, 19.15], [2.06, 6.19, 21.2], [0.0, 6.17, 21.24], [2.06, 4.13, 21.25], [0.0, 4.13, 23.22], [2.06, 6.25, 23.3], [2.06, 6.14, 25.36], [0.0, 6.46, 25.39], [2.06, 4.12, 25.14], [2.07, 5.55, 44.41], [0.01, 7.76, 44.33], [0.0, 3.8, 44.16], [2.07, 1.88, 44.28], [0.0, 3.56, 41.55], [2.07, 5.82, 41.58], [2.07, 1.65, 41.58], [0.0, 8.04, 41.51], [2.06, 1.56, 38.83], [0.0, 3.8, 38.78], [0.0, 7.92, 38.78], [2.07, 6.04, 38.73], [0.0, 7.78, 36.05], [2.07, 1.77, 36.01], [2.07, 5.9, 36.01], [0.0, 4.02, 35.96], [2.06, 5.76, 33.28], [0.0, 8.0, 33.24], [0.0, 3.88, 33.23], [2.07, 1.99, 33.19], [0.0, 3.77, 30.57], [2.06, 6.08, 30.5], [2.07, 1.83, 30.47], [0.0, 0.03, 30.26], [2.06, 2.01, 27.8], [0.01, 4.19, 27.77], [0.0, 8.24, 27.04], [2.06, 6.3, 27.81]], "relaxed_positions_A": [[0.0, 8.25, 6.91], [2.06, 2.06, 6.79], [2.06, 2.06, 8.83], [0.0, 2.06, 8.85], [2.06, 8.24, 8.85], [4.12, 8.24, 10.93], [2.06, 2.06, 10.9], [2.06, 2.06, 12.96], [0.0, 2.06, 12.96], [2.06, 0.0, 12.96], [0.0, 0.0, 15.02], [2.06, 2.06, 15.02], [2.06, 2.06, 17.09], [0.0, 2.06, 17.09], [2.06, 0.0, 17.09], [0.0, 0.0, 19.15], [2.06, 2.06, 19.15], [2.06, 2.06, 21.21], [0.0, 2.08, 21.2], [2.06, 8.25, 21.18], [4.12, 8.24, 23.24], [2.06, 1.99, 23.26], [2.06, 2.11, 25.32], [0.0, 1.81, 25.37], [2.06, 0.02, 25.52], [0.0, 4.12, 6.91], [2.06, 6.18, 6.79], [2.06, 6.18, 8.83], [0.0, 6.18, 8.85], [2.06, 4.12, 8.85], [4.12, 4.12, 10.93], [2.06, 6.19, 10.9], [2.06, 6.18, 12.96], [0.0, 6.18, 12.96], [2.06, 4.12, 12.96], [0.0, 4.12, 15.02], [2.06, 6.18, 15.02], [2.06, 6.18, 17.09], [0.0, 6.18, 17.09], [2.06, 4.12, 17.09], [0.0, 4.12, 19.15], [2.06, 6.18, 19.15], [2.06, 6.19, 21.21], [0.0, 6.17, 21.21], [2.06, 4.12, 21.23], [0.0, 4.13, 23.25], [2.06, 6.25, 23.28], [2.06, 6.14, 25.36], [0.0, 6.45, 25.36], [2.06, 4.12, 25.09], [2.07, 5.54, 44.41], [0.01, 7.75, 44.33], [0.0, 3.79, 44.16], [2.06, 1.88, 44.28], [0.0, 3.56, 41.55], [2.06, 5.81, 41.58], [2.06, 1.64, 41.58], [0.0, 8.03, 41.51], [2.06, 1.55, 38.82], [0.0, 3.79, 38.78], [0.0, 7.91, 38.78], [2.06, 6.03, 38.73], [0.0, 7.78, 36.05], [2.06, 1.77, 36.01], [2.06, 5.89, 36.01], [0.0, 4.01, 35.96], [2.06, 5.75, 33.28], [0.0, 7.99, 33.24], [0.0, 3.87, 33.23], [2.06, 1.99, 33.19], [0.0, 3.76, 30.55], [2.06, 6.07, 30.52], [2.06, 1.83, 30.49], [0.0, 0.03, 30.2], [2.06, 1.99, 27.78], [0.0, 4.19, 27.8], [0.0, 8.24, 27.07], [2.06, 6.3, 27.79]], "largest_force_eV_per_A": 0.008}, "run_times": ["structure search with the learned potential PET-MAD and D3 (78 atoms): 181 s on 16 vCPUs (Intel Xeon).", "r²SCAN+rVV10 potentials and edges of a bulk crystal in our DFT code, 2 runs (4 to 5 atoms): 6 to 8 s each on 16 vCPUs (AMD EPYC).", "HSE06 band edges of a bulk crystal in our DFT code, 2 runs (4 to 5 atoms): 6 s each on 16 vCPUs (AMD EPYC).", "r²SCAN+rVV10 relaxation of a slab in our DFT code, 5 runs (28 to 78 atoms): 23 to 192 s each on 16 vCPUs (AMD EPYC).", "r²SCAN+rVV10 single point of a slab in our DFT code, 5 runs (28 to 78 atoms): 19 to 119 s each on 16 vCPUs (AMD EPYC)."]}